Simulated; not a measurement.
{"material": "C2/m In₂Ge₂O₇(010) on R-3 ZnTiO₃(0001)", "family": "junctions of semiconductors and insulators", "design": {"substrate": "ZnTiO3", "film": "In2Ge2O7", "fit": 1}, "method": "One abrupt interface between two stoichiometric slabs in vacuum, at 0 K, with the film strained to the substrate. Indices are on the axes of each space group's standard setting. Each crystal was relaxed beforehand in r²SCAN+rVV10 in VASP. The learned potential PET-MAD ranked its faces and endings, and with D3 chose the arrangement, and but for magnetic metals and some other magnets set the film's thinning and inner displacements and each slab's far face, which DFT holds as they are. r²SCAN+rVV10 in our DFT code (PAW, 480 eV, dipole correction) relaxed up to 6 Å on each side of the interface, and the same atoms of each slab alone, for up to three pairs of endings. The values are those of the pair with the highest work of separation less the cost of its two cuts, which is the potential's less what the bare slabs gain in DFT. Band edges are those of the unstrained bulk crystals in HSE06, plus any spin–orbit shift from r²SCAN in VASP, lined up by the atoms' potentials in each slab's middle, and followed to the interface along any field there.", "check_against_measurements": {"summary": "The valence offsets were compared with published measurements on 103 pairs, whatever face was measured, and the conduction offsets on 40, many of them derived from measured gaps. They were 0.91 and 0.93 eV off (root mean square). Half of the valence offsets were within 0.38 eV, but 19 missed by over 1 eV, and the worst by 3.9 eV. Sorted afterwards, those with a face that is said to be made neutral by a partly filled plane, or with a warning of a field, did no better than predicting no change, and those with a gap of over 6 eV were about 1.2 eV off. The work and the dipole are unchecked. About a fifth of the library was added after this comparison: most of its magnets, ordered alloys and semimetals, every crystal of over 24 atoms, and those with Pr, Nd or a noble gas.", "properties": {"valence offset": {"bar": "missed, with a mean error in a change of 0.92 eV, against a bar of 0.35 and 1.76 for predicting no change", "least_change_taken_as_resolved": "0.95 eV"}, "conduction offset": {"bar": "missed, with a mean error in a change of 0.70 eV, against a bar of 0.35 and 1.42 for predicting no change", "least_change_taken_as_resolved": "0.95 eV"}}}, "known_limit": "Our DFT code often warns that a k-mesh, which is shifted off Γ, lacks the crystal's symmetry. For 107 bulk crystals with that warning, the HSE06 gaps were within 0.1 eV of VASP's. Its effect on the slabs is untested.", "warnings": ["Nothing tests how far the two crystals would react in time, or whether this interface could be grown. Other faces, endings or oxygen contents can give very different values."], "substrate": {"formula": "ZnTiO3", "space_group": "R-3", "lattice_lengths_A": [5.069, 5.069, 13.822], "face": "(0001)", "cells_in_the_ending": 1, "outer_planes_before_relaxing": "Zn, O₃ at 0.8 Å, Ti at 1.6 Å, Ti at 2.2 Å", "on_the_relaxed_bare_face": "each element's outermost atom lies at a depth of 0.0 Å for Zn, 0.2 Å for O and 1.1 Å for Ti", "hse06_gap_eV": 4.76, "r2scan_rvv10_gap_without_spin_orbit_coupling_eV": 3.45, "spin_orbit_coupling_included": true, "bare_ionisation_energy_eV": 7.42, "bare_electron_affinity_eV": 2.66}, "film": {"formula": "In2Ge2O7", "space_group": "C2/m", "lattice_lengths_A": [6.693, 8.808, 4.938], "face": "(010)", "cells_in_the_ending": 1, "outer_planes_before_relaxing": "InO₂, Ge₂O₃ at 1.7 Å", "on_the_relaxed_bare_face": "each element's outermost atom lies at a depth of 0.0 Å for O, 0.2 Å for In and 1.5 Å for Ge", "note": "The lattice lengths are the unstrained crystal's, and the bare levels the strained film's.", "hse06_gap_eV": 3.88, "r2scan_rvv10_gap_without_spin_orbit_coupling_eV": 2.72, "spin_orbit_coupling_included": true, "bare_ionisation_energy_eV": 8.33, "bare_electron_affinity_eV": 4.45}, "fit": "2 cells of In₂Ge₂O₇(010) on 3 of ZnTiO₃(0001), with [001] along [1-210], in 66.8 Å² and 230 atoms; the film is strained by +3.5% and −0.1% in the plane and −2.2% along its normal", "values": {"valence_offset_eV": -0.17, "conduction_offset_eV": -1.05, "work_of_separation_J_per_m2": 1.54, "shortest_distance_across_A": 1.9, "interface_dipole_eV": 0.74, "alignment": "staggered (type II), with the lower conduction edge in In₂Ge₂O₇ and the higher valence edge in ZnTiO₃"}, "standard_errors": {}, "definitions": {"valence_offset_eV": "The film's valence edge less the substrate's.", "conduction_offset_eV": "The film's conduction edge less the substrate's.", "work_of_separation_J_per_m2": "The energy to part the interface into two relaxed slabs, with the film still strained.", "shortest_distance_across_A": "The shortest distance between an atom of the substrate and one of the film.", "interface_dipole_eV": "How far joining raises the film's levels against the substrate's, from where a common vacuum level puts them."}, "search": ["the learned potential PET-MAD, with D3's dispersion, relaxed 32 placings, and has a work of separation of 1.50 J/m² for this one", "ZnTiO₃ ends, before relaxing and in one cell of its face, in Zn, O₃ at 0.8 Å, Ti at 1.6 Å, Ti at 2.2 Å", "In₂Ge₂O₇ ends, before relaxing and in one cell of its face, in InO₂, Ge₂O₃ at 1.7 Å"], "other_endings": [], "bonding": "shortest distance across 1.90 Å (O–Zn, the film's atom first); contacts within 1.17 times their covalent radii and 0.7 Å of both atoms' shortest: O–Zn 6.0 per nm² at 1.90–2.07 Å, In–O 6.0 per nm² at 2.24–2.34 Å", "structure": {"cell_A": [[5.069, 0.0, 0.0], [-2.535, 13.171, 0.0], [0.0, 0.0, 51.84]], "symbols": "Zn O O O Ti Ti O O O Zn Zn O O O Ti Ti O O O Zn Zn O O O Ti Ti O O O Zn Zn O O O Ti Ti O O O Zn Zn O O O Ti Ti O O O Zn Zn O O O Ti Ti O O O Zn Zn O O O Ti Ti O O O Zn Zn O O O Ti Ti O O O Zn Zn O O O Ti Ti O O O Zn Zn O O O Ti Ti O O O Zn Zn O O O Ti Ti O O O Zn Zn O O O Ti Ti O O O Zn In O O Ge Ge O O O O O In In O O Ge Ge O O O O O In In O O Ge Ge O O O O O In In O O Ge Ge O O O O O In In O O Ge Ge O O O O O In In O O Ge Ge O O O O O In In O O Ge Ge O O O O O In In O O Ge Ge O O O O O In In O O Ge Ge O O O O O In In O O Ge Ge O O O O O In", "substrate_atoms": 120, "positions_from_the_learned_potential_A": [[2.53, 13.17, 6.56], [3.21, 0.05, 6.8], [3.42, 2.76, 6.8], [0.97, 1.58, 6.8], [-0.0, 2.92, 7.62], [2.53, 1.46, 8.11], [-0.72, 4.33, 8.98], [4.21, 1.6, 8.97], [1.57, 2.84, 8.98], [2.53, 13.17, 9.84], [-0.0, 2.93, 10.56], [3.23, 3.0, 11.4], [0.85, 1.3, 11.4], [3.52, 0.09, 11.4], [2.53, 1.46, 12.21], [5.07, 0.0, 12.77], [1.83, 2.85, 13.59], [1.68, 0.16, 13.59], [4.09, 1.38, 13.59], [-0.0, 2.93, 14.42], [2.53, 1.46, 15.17], [0.7, 1.54, 16.01], [0.85, 4.23, 16.01], [3.52, 3.01, 16.01], [-0.0, 0.0, 16.82], [-0.0, 2.93, 17.38], [4.37, 1.39, 18.2], [1.68, 3.09, 18.2], [4.09, 4.3, 18.2], [2.53, 1.48, 18.99], [2.51, 13.15, 19.76], [3.2, 0.07, 20.58], [3.39, 2.82, 20.56], [0.91, 1.56, 20.58], [0.02, 2.96, 21.44], [2.53, 1.5, 21.88], [-0.51, 4.53, 22.97], [4.13, 1.78, 22.74], [1.57, 2.87, 22.6], [5.0, 0.2, 23.22], [2.53, 4.39, 6.56], [0.68, 4.44, 6.8], [0.88, 7.15, 6.8], [3.5, 5.97, 6.8], [2.53, 7.31, 7.62], [-0.0, 5.85, 8.11], [1.82, 8.72, 8.98], [1.67, 5.99, 8.97], [-0.96, 7.23, 8.98], [2.53, 4.39, 9.84], [2.53, 7.32, 10.56], [0.7, 7.39, 11.4], [3.39, 5.69, 11.4], [0.98, 4.48, 11.4], [-0.0, 5.85, 12.21], [2.53, 4.39, 12.77], [-0.7, 7.24, 13.59], [-0.85, 4.55, 13.59], [1.55, 5.77, 13.59], [2.53, 7.32, 14.42], [-0.0, 5.85, 15.17], [3.23, 5.93, 16.01], [3.39, 8.62, 16.01], [0.98, 7.4, 16.01], [2.53, 4.39, 16.82], [2.53, 7.32, 17.38], [1.83, 5.78, 18.2], [-0.85, 7.48, 18.2], [1.55, 8.69, 18.2], [0.0, 5.86, 18.98], [2.52, 4.44, 19.78], [0.66, 4.51, 20.56], [0.93, 7.18, 20.58], [3.46, 5.94, 20.69], [2.56, 7.42, 21.63], [-0.01, 5.99, 21.81], [1.77, 8.77, 22.81], [1.65, 6.02, 22.91], [-0.86, 7.4, 22.62], [2.71, 4.31, 23.21], [-0.0, 8.78, 6.56], [3.21, 8.83, 6.8], [-1.65, 11.54, 6.8], [0.97, 10.36, 6.8], [-0.0, 11.7, 7.62], [2.53, 10.24, 8.11], [-0.72, 13.11, 8.98], [-0.86, 10.38, 8.97], [1.57, 11.62, 8.98], [-0.0, 8.78, 9.84], [-0.0, 11.71, 10.56], [-1.83, 11.78, 11.4], [0.85, 10.08, 11.4], [-1.55, 8.87, 11.4], [2.53, 10.24, 12.21], [-0.0, 8.78, 12.77], [1.83, 11.63, 13.59], [1.68, 8.94, 13.59], [-0.98, 10.16, 13.59], [-0.0, 11.71, 14.42], [2.53, 10.24, 15.17], [0.7, 10.32, 16.01], [0.85, 13.01, 16.01], [-1.55, 11.8, 16.01], [-0.0, 8.78, 16.82], [-0.0, 11.71, 17.38], [-0.7, 10.17, 18.2], [1.68, 11.87, 18.2], [-0.98, 13.08, 18.2], [2.53, 10.23, 19.07], [-0.02, 8.79, 19.84], [3.21, 8.92, 20.65], [-1.7, 11.57, 20.66], [0.93, 10.36, 20.66], [-0.02, 11.73, 21.48], [2.49, 10.28, 22.05], [-0.65, 13.14, 22.83], [-0.96, 10.5, 23.0], [1.56, 11.71, 22.79], [0.03, 8.72, 23.89], [0.67, 5.36, 45.05], [2.12, 3.96, 45.27], [-0.78, 6.75, 45.28], [3.36, 7.13, 43.82], [3.05, 3.58, 43.81], [3.84, 2.06, 44.16], [1.94, 6.1, 43.53], [-0.61, 4.61, 43.53], [-0.71, 7.14, 42.35], [2.05, 3.57, 42.35], [0.67, 5.36, 41.94], [1.3, 2.06, 41.06], [1.42, 6.95, 40.77], [-0.08, 3.76, 40.77], [3.94, 3.79, 39.36], [2.47, 6.92, 39.36], [3.2, 5.36, 39.36], [2.58, 2.67, 39.36], [-1.24, 8.04, 39.36], [-0.11, 3.76, 37.91], [1.45, 6.95, 37.91], [1.3, 2.06, 37.68], [0.67, 5.36, 36.73], [2.09, 3.66, 36.5], [-0.74, 7.05, 36.49], [3.31, 7.08, 35.05], [3.1, 3.63, 35.05], [3.84, 2.06, 35.05], [1.95, 5.96, 35.05], [-0.61, 4.75, 35.05], [-0.75, 7.05, 33.61], [2.09, 3.66, 33.61], [0.67, 5.36, 33.37], [1.3, 2.06, 32.43], [1.45, 6.95, 32.19], [-0.11, 3.76, 32.19], [3.94, 3.79, 30.74], [2.47, 6.92, 30.74], [3.2, 5.36, 30.74], [2.58, 2.67, 30.74], [-1.24, 8.04, 30.74], [-0.11, 3.76, 29.3], [1.46, 6.96, 29.3], [1.3, 2.05, 29.07], [0.7, 5.36, 28.14], [2.08, 3.63, 27.86], [-0.76, 7.04, 27.96], [3.39, 7.11, 26.47], [3.09, 3.63, 26.42], [2.6, 8.64, 26.34], [1.98, 6.04, 26.47], [-0.59, 4.74, 26.46], [-0.52, 7.16, 25.13], [2.11, 3.87, 25.0], [0.63, 5.42, 24.85], [-0.6, 11.94, 45.05], [0.85, 10.54, 45.27], [0.48, 0.17, 45.28], [4.63, 0.55, 43.82], [1.78, 10.17, 43.81], [2.57, 8.65, 44.16], [0.68, 12.69, 43.53], [-1.88, 11.2, 43.53], [0.56, 0.55, 42.35], [0.79, 10.16, 42.35], [-0.6, 11.94, 41.94], [0.04, 8.65, 41.06], [2.69, 0.36, 40.77], [-1.35, 10.35, 40.77], [2.68, 10.37, 39.36], [3.73, 0.34, 39.36], [1.94, 11.94, 39.36], [1.31, 9.25, 39.36], [0.03, 1.46, 39.36], [-1.38, 10.35, 37.91], [2.72, 0.36, 37.91], [0.04, 8.65, 37.68], [-0.6, 11.94, 36.73], [0.82, 10.24, 36.5], [0.52, 0.47, 36.49], [4.58, 0.5, 35.05], [1.83, 10.21, 35.05], [2.57, 8.65, 35.05], [0.68, 12.55, 35.05], [-1.87, 11.33, 35.05], [0.52, 0.47, 33.61], [0.82, 10.24, 33.61], [-0.6, 11.94, 33.37], [0.04, 8.65, 32.43], [2.72, 0.36, 32.19], [-1.38, 10.35, 32.19], [2.68, 10.37, 30.74], [3.73, 0.34, 30.74], [1.94, 11.94, 30.74], [1.31, 9.25, 30.74], [0.03, 1.46, 30.74], [-1.39, 10.34, 29.3], [2.71, 0.36, 29.29], [0.04, 8.65, 29.09], [-0.63, 11.93, 28.11], [0.84, 10.25, 27.93], [0.49, 0.46, 27.88], [4.56, 0.5, 26.43], [1.79, 10.15, 26.46], [3.85, 2.08, 26.28], [0.63, 12.59, 26.4], [-1.89, 11.24, 26.44], [0.51, 0.27, 25.03], [0.68, 10.16, 25.1], [-0.58, 11.83, 24.78]], "relaxed_positions_A": [[2.53, 13.17, 6.56], [3.21, 0.05, 6.8], [3.42, 2.76, 6.8], [0.97, 1.58, 6.8], [-0.0, 2.92, 7.62], [2.53, 1.46, 8.11], [-0.72, 4.33, 8.98], [4.21, 1.6, 8.97], [1.57, 2.84, 8.98], [2.53, 13.17, 9.84], [-0.0, 2.93, 10.56], [3.23, 3.0, 11.4], [0.85, 1.3, 11.4], [3.52, 0.09, 11.4], [2.53, 1.46, 12.21], [5.07, 0.0, 12.77], [1.83, 2.85, 13.59], [1.68, 0.16, 13.59], [4.09, 1.38, 13.59], [0.0, 2.93, 14.42], [2.53, 1.46, 15.17], [0.7, 1.54, 16.01], [0.85, 4.23, 16.01], [3.52, 3.01, 16.01], [0.0, 0.0, 16.82], [0.0, 2.93, 17.38], [4.37, 1.39, 18.2], [1.68, 3.09, 18.2], [4.09, 4.3, 18.2], [2.53, 1.48, 18.99], [2.51, 13.15, 19.75], [3.2, 0.07, 20.58], [3.38, 2.82, 20.57], [0.91, 1.55, 20.58], [0.03, 2.96, 21.44], [2.53, 1.51, 21.89], [-0.5, 4.53, 22.99], [4.13, 1.79, 22.74], [1.57, 2.87, 22.61], [5.0, 0.2, 23.22], [2.53, 4.39, 6.56], [0.68, 4.44, 6.8], [0.88, 7.15, 6.8], [3.5, 5.97, 6.8], [2.53, 7.31, 7.62], [-0.0, 5.85, 8.11], [1.82, 8.72, 8.98], [1.67, 5.99, 8.97], [-0.96, 7.23, 8.98], [2.53, 4.39, 9.84], [2.53, 7.32, 10.56], [0.7, 7.39, 11.4], [3.39, 5.69, 11.4], [0.98, 4.48, 11.4], [0.0, 5.85, 12.21], [2.53, 4.39, 12.77], [-0.7, 7.24, 13.59], [-0.85, 4.55, 13.59], [1.55, 5.77, 13.59], [2.53, 7.32, 14.42], [0.0, 5.85, 15.17], [3.23, 5.93, 16.01], [3.39, 8.62, 16.01], [0.98, 7.4, 16.01], [2.53, 4.39, 16.82], [2.53, 7.32, 17.38], [1.83, 5.78, 18.2], [-0.85, 7.48, 18.2], [1.55, 8.69, 18.2], [0.0, 5.85, 18.97], [2.52, 4.43, 19.77], [0.66, 4.5, 20.56], [0.93, 7.18, 20.59], [3.46, 5.94, 20.7], [2.56, 7.43, 21.64], [-0.01, 5.99, 21.81], [1.77, 8.76, 22.81], [1.65, 6.01, 22.92], [-0.86, 7.4, 22.63], [2.72, 4.3, 23.21], [-0.0, 8.78, 6.56], [3.21, 8.83, 6.8], [-1.65, 11.54, 6.8], [0.97, 10.36, 6.8], [-0.0, 11.7, 7.62], [2.53, 10.24, 8.11], [-0.72, 13.11, 8.98], [-0.86, 10.38, 8.97], [1.57, 11.62, 8.98], [-0.0, 8.78, 9.84], [-0.0, 11.71, 10.56], [-1.83, 11.78, 11.4], [0.85, 10.08, 11.4], [-1.55, 8.87, 11.4], [2.53, 10.24, 12.21], [0.0, 8.78, 12.77], [1.83, 11.63, 13.59], [1.68, 8.94, 13.59], [-0.98, 10.16, 13.59], [0.0, 11.71, 14.42], [2.53, 10.24, 15.17], [0.7, 10.32, 16.01], [0.85, 13.01, 16.01], [-1.55, 11.8, 16.01], [0.0, 8.78, 16.82], [0.0, 11.71, 17.38], [-0.7, 10.17, 18.2], [1.68, 11.87, 18.2], [-0.98, 13.08, 18.2], [2.54, 10.23, 19.06], [-0.01, 8.78, 19.83], [3.21, 8.92, 20.66], [-1.7, 11.57, 20.66], [0.92, 10.35, 20.66], [-0.02, 11.73, 21.47], [2.48, 10.28, 22.06], [-0.65, 13.14, 22.84], [-0.96, 10.5, 23.0], [1.55, 11.71, 22.79], [0.02, 8.73, 23.88], [0.67, 5.37, 45.04], [2.12, 3.97, 45.26], [-0.79, 6.76, 45.26], [3.36, 7.14, 43.8], [3.04, 3.59, 43.8], [3.83, 2.07, 44.15], [1.94, 6.11, 43.52], [-0.61, 4.62, 43.52], [-0.71, 7.15, 42.34], [2.05, 3.58, 42.33], [0.67, 5.36, 41.92], [1.3, 2.07, 41.04], [1.42, 6.95, 40.76], [-0.08, 3.77, 40.76], [3.94, 3.8, 39.34], [2.46, 6.93, 39.34], [3.2, 5.36, 39.34], [2.58, 2.68, 39.34], [-1.24, 8.05, 39.34], [-0.11, 3.77, 37.9], [1.45, 6.96, 37.9], [1.3, 2.07, 37.66], [0.67, 5.36, 36.72], [2.08, 3.66, 36.48], [-0.75, 7.06, 36.48], [3.31, 7.09, 35.04], [3.1, 3.64, 35.04], [3.84, 2.07, 35.04], [1.95, 5.97, 35.04], [-0.61, 4.76, 35.04], [-0.75, 7.06, 33.59], [2.08, 3.67, 33.59], [0.67, 5.36, 33.36], [1.3, 2.07, 32.41], [1.45, 6.96, 32.18], [-0.11, 3.77, 32.17], [3.94, 3.8, 30.73], [2.46, 6.93, 30.73], [3.2, 5.36, 30.73], [2.58, 2.68, 30.73], [-1.24, 8.05, 30.73], [-0.11, 3.77, 29.29], [1.46, 6.97, 29.29], [1.3, 2.06, 29.05], [0.7, 5.37, 28.13], [2.09, 3.65, 27.86], [-0.77, 7.04, 27.96], [3.37, 7.12, 26.47], [3.09, 3.64, 26.42], [2.59, 8.64, 26.38], [1.97, 6.04, 26.46], [-0.6, 4.74, 26.45], [-0.53, 7.18, 25.14], [2.09, 3.86, 25.0], [0.62, 5.43, 24.83], [-0.6, 11.95, 45.04], [0.85, 10.55, 45.26], [0.48, 0.18, 45.26], [4.63, 0.55, 43.8], [1.78, 10.17, 43.8], [2.57, 8.66, 44.15], [0.68, 12.69, 43.52], [-1.88, 11.21, 43.52], [0.55, 0.56, 42.34], [0.78, 10.17, 42.33], [-0.6, 11.95, 41.92], [0.03, 8.66, 41.04], [2.68, 0.37, 40.76], [-1.35, 10.36, 40.76], [2.68, 10.38, 39.34], [3.73, 0.34, 39.34], [1.94, 11.95, 39.34], [1.31, 9.26, 39.34], [0.03, 1.46, 39.34], [-1.38, 10.35, 37.9], [2.72, 0.37, 37.9], [0.03, 8.66, 37.66], [-0.6, 11.95, 36.72], [0.82, 10.25, 36.48], [0.52, 0.48, 36.48], [4.58, 0.5, 35.04], [1.83, 10.22, 35.04], [2.57, 8.66, 35.04], [0.68, 12.55, 35.04], [-1.87, 11.34, 35.04], [0.52, 0.48, 33.59], [0.82, 10.25, 33.59], [-0.6, 11.95, 33.36], [0.04, 8.66, 32.41], [2.72, 0.37, 32.18], [-1.38, 10.35, 32.17], [2.68, 10.38, 30.73], [3.73, 0.34, 30.73], [1.94, 11.95, 30.73], [1.31, 9.26, 30.73], [0.03, 1.46, 30.73], [-1.39, 10.35, 29.29], [2.71, 0.37, 29.28], [0.03, 8.66, 29.07], [-0.63, 11.94, 28.1], [0.84, 10.27, 27.93], [0.48, 0.47, 27.88], [4.55, 0.51, 26.43], [1.8, 10.17, 26.46], [3.85, 2.09, 26.31], [0.62, 12.59, 26.4], [-1.88, 11.25, 26.43], [0.51, 0.28, 25.04], [0.68, 10.17, 25.1], [-0.58, 11.85, 24.76]], "largest_force_eV_per_A": 0.024}, "run_times": ["structure search with the learned potential PET-MAD and D3 (230 atoms): 714 s on 16 vCPUs (AMD EPYC).", "r²SCAN+rVV10 potentials and edges of a bulk crystal in our DFT code, 2 runs (10 to 11 atoms): 6 to 10 s each on 16 vCPUs (AMD EPYC).", "HSE06 band edges of a bulk crystal in our DFT code, 2 runs (10 to 11 atoms): 10 to 14 s each on 16 vCPUs (AMD EPYC, Intel Xeon).", "r²SCAN+rVV10 relaxation of a slab in our DFT code, 3 runs (110 to 230 atoms): 60 to 1,099 s each on 16 vCPUs (AMD EPYC).", "r²SCAN+rVV10 single point of a slab in our DFT code, 3 runs (110 to 230 atoms): 62 to 305 s each on 16 vCPUs (AMD EPYC, Intel Xeon)."]}